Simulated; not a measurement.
{"material": "I4/mcm CuAl₂(101) on Ia-3 La₂O₃(110)", "family": "metals on semiconductors and insulators", "design": {"substrate": "La2O3 Ia-3", "film": "CuAl2", "fit": 1}, "method": "One abrupt interface between two stoichiometric slabs in vacuum, at 0 K, with the film strained to the substrate. Indices are on the axes of each space group's standard setting. Each crystal was relaxed beforehand in r²SCAN+rVV10 in VASP. The learned potential PET-MAD ranked its faces and endings, and with D3 chose the arrangement, and but for magnetic metals and some other magnets set the film's thinning and inner displacements and each slab's far face, which DFT holds as they are. r²SCAN+rVV10 in our DFT code (PAW, 480 eV, dipole correction) relaxed up to 6 Å on each side of the interface, and the same atoms of each slab alone, for up to three pairs of endings. The values are those of the pair with the highest work of separation less the cost of its two cuts, which is the potential's less what the bare slabs gain in DFT. Band edges are those of the unstrained bulk crystals in HSE06, plus any spin–orbit shift from r²SCAN in VASP, lined up by the atoms' potentials in each slab's middle, and followed to the interface along any field there.", "check_against_measurements": {"summary": "The barriers were compared with published measurements on 249 pairs, whatever face was measured and with a pair's two barriers related by its measured gap, and were 0.45 eV off for electrons and 0.53 for holes (root mean square), with the largest misses on wide gaps. Their differences between two substrates under one metal beat predicting none, though for electrons only narrowly without the gaps of over 5 eV, but those between two metals on one substrate didn't: they were 0.44 eV off against 0.38, though 70% of those measured at 0.2 eV or more had the right sign. The works were compared with those of 62 pairs, mostly from liquid drops on ceramics or glass and then raised by 28% (the median by which the solid metals' calculated surface energies exceed their liquids' measured surface tensions), and were 0.76 J/m² too high on average, most of all on nitrides, SiC and diamond, and their differences were worse than predicting none (1.04 against 0.54 J/m²). The dipole is unchecked. Where two metals' barriers were calculated to differ by 0.65 eV or more, the measured difference was typically a third of that, so a ranking of metals is the calculation's, and may not hold in real contacts. The 25 electron barriers that were calculated at 0.6 eV or less, with 1.5 eV or more for holes, were 0.5 eV too low on average. About a fifth of the library was added after this comparison: most of its magnets, ordered alloys and semimetals, every crystal of over 24 atoms, and those with Pr, Nd or a noble gas. Eleven electron barriers with those metals, seven of them Cr's, were then 0.77 eV off, or 0.43 without Cr on BN, which was 2.2 eV too low. Three more were stopped unfinished.", "properties": {"electron barrier": {"bar": "missed, with an error in a change of substrate of 0.63 eV, against a bar of 0.40 and 1.31 for predicting no change", "least_change_taken_as_resolved": "0.65 eV"}, "hole barrier": {"bar": "missed, with an error in a change of substrate of 0.80 eV, against a bar of 0.40 and 1.71 for predicting no change", "least_change_taken_as_resolved": "0.8 eV"}}, "failed": {"a barrier's change between two metals on one substrate": "an error of 0.44 eV, against a bar of 0.40 and 0.38 for predicting no change", "work of separation": "an error in a change of 1.04 J/m², against a bar of 0.45 and 0.54 for predicting no change"}}, "known_limit": "Against measurements of liquid metals on crystals with a gap, this method's works of separation did worse than predicting no change. They are those of ideal, clean faces, and can be many times the measured ones, above all on diamond, SiC and nitrides.", "warnings": ["Only those faces of La₂O₃ that have small cells were tried, so it may have one of lower energy.", "Nothing tests how far the two crystals would react in time, or whether this interface could be grown. Other faces, endings or oxygen contents can give very different values."], "caution": "Some of these results are doubtful; see the notes after them.", "substrate": {"formula": "La2O3", "space_group": "Ia-3", "lattice_lengths_A": [11.335, 11.335, 11.335], "face": "(110)", "cells_in_the_ending": 1, "outer_planes_before_relaxing": "LaO₃, La₃O₃ at 0.4 Å, La₃O₄ at 2.2 Å, LaO₂ at 2.5 Å", "on_the_relaxed_bare_face": "each element's outermost atom lies at a depth of 0.0 Å for O and 0.1 Å for La", "hse06_gap_eV": 4.91, "r2scan_rvv10_gap_without_spin_orbit_coupling_eV": 3.78, "spin_orbit_coupling_included": true, "bare_ionisation_energy_eV": 5.17, "bare_electron_affinity_eV": 0.26}, "film": {"formula": "CuAl2", "space_group": "I4/mcm", "lattice_lengths_A": [5.99, 5.99, 4.791], "face": "(101)", "cells_in_the_ending": 1, "outer_planes_before_relaxing": "Al, Cu at 0.3 Å, Al at 0.7 Å, Al at 1.9 Å", "on_the_relaxed_bare_face": "each element's outermost atom lies at a depth of 0.0 Å for Al and 0.3 Å for Cu", "note": "The lattice lengths are the unstrained crystal's, and the bare levels the strained film's.", "bare_work_function_eV": 4.67}, "fit": "4 cells of CuAl₂(101) on 1 of La₂O₃(110), with [11-1] along [1-1-1], in 90.8 Å² and 184 atoms; the film is strained by +3.7% and −4.7% in the plane and +1.2% along its normal", "values": {"electron_barrier_eV": 0.78, "hole_barrier_eV": 4.13, "work_of_separation_J_per_m2": 1.5, "shortest_distance_across_A": 1.8, "interface_dipole_eV": 3.63}, "standard_errors": {}, "definitions": {"electron_barrier_eV": "The substrate's conduction edge less the Fermi level.", "hole_barrier_eV": "The Fermi level less the substrate's valence edge.", "work_of_separation_J_per_m2": "The energy to part the interface into two relaxed slabs, with the film still strained.", "shortest_distance_across_A": "The shortest distance between an atom of the substrate and one of the film.", "interface_dipole_eV": "How far joining raises the film's levels against the substrate's, from where a common vacuum level puts them."}, "search": ["the learned potential PET-MAD, with D3's dispersion, relaxed 64 placings of 2 pairs of endings, and has a work of separation of 1.61 J/m² for this one", "La₂O₃ ends, before relaxing and in one cell of its face, in LaO₃, La₃O₃ at 0.4 Å, La₃O₄ at 2.2 Å, LaO₂ at 2.5 Å", "CuAl₂ ends, before relaxing and in one cell of its face, in Al, Cu at 0.3 Å, Al at 0.7 Å, Al at 1.9 Å"], "other_endings": ["in the same DFT with La₂O₃ ending in La₃O₄, LaO₂ at 0.4 Å, LaO₃ at 2.0 Å, La₃O₃ at 2.4 Å, which ranks 0.08 J/m² behind: electron barrier 1.16 eV, hole barrier 3.75 eV, dipole +3.38 eV and work of separation 1.42 J/m², with a bare ionisation energy of 5.04 eV for La₂O₃ and Al–O nearest across (its joined cell's furthest atom, of Al, moved 1.23 Å; less sure, for a rearranged joined cell)"], "bonding": "shortest distance across 1.80 Å (Al–O, the film's atom first); contacts within 1.17 times their covalent radii and 0.7 Å of both atoms' shortest: Al–O 5.5 per nm² at 1.80–1.85 Å, Cu–La 6.6 per nm² at 2.88–3.71 Å, Al–La 5.5 per nm² at 3.19–3.70 Å", "structure": {"cell_A": [[9.816, 0.0, 0.0], [-3.272, 9.255, 0.0], [0.0, 0.0, 46.08]], "symbols": "La O O O La La O O O La O La O O La La O O La O La O O O La La O O O La O La O O La La O O La O La O O O La La O O O La O La O O La La O O La O La O O O La La O O O La O La O O La La O O La O La O O O La La O O O La O La O O La La O O La O Al Cu Al Al Cu Al Al Cu Al Al Cu Al Al Cu Al Al Cu Al Al Cu Al Al Cu Al Al Cu Al Al Cu Al Al Cu Al Al Cu Al Al Cu Al Al Cu Al Al Cu Al Al Cu Al Al Cu Al Al Cu Al Al Cu Al Al Cu Al Al Cu Al Al Cu Al Al Cu Al Al Cu Al Al Cu Al Al Cu Al Al Cu Al Al Cu Al", "substrate_atoms": 100, "positions_from_the_learned_potential_A": [[1.87, 5.61, 7.13], [5.87, 8.56, 7.23], [5.57, 0.93, 7.18], [4.21, 5.54, 7.32], [4.71, 3.2, 7.37], [-1.84, 7.83, 7.34], [6.94, 3.51, 7.63], [2.18, 3.46, 7.54], [-0.43, 5.98, 7.42], [7.86, 1.27, 7.54], [-0.83, 9.18, 8.85], [4.75, 7.07, 8.93], [2.24, 6.88, 9.01], [-0.58, 2.4, 9.16], [-1.57, 4.6, 9.15], [1.6, 9.25, 9.2], [7.16, 6.83, 9.25], [4.27, 2.35, 9.49], [1.77, 2.19, 9.47], [7.27, 0.12, 9.5], [-1.45, 7.96, 11.04], [7.11, 3.47, 11.08], [4.34, 5.98, 11.07], [-0.54, 5.66, 11.19], [1.82, 6.04, 11.24], [8.34, 1.43, 11.24], [2.22, 3.69, 11.32], [0.87, 8.36, 11.38], [0.89, 0.88, 11.39], [4.74, 3.62, 11.45], [4.17, 9.25, 12.92], [7.99, 4.76, 13.0], [-2.49, 7.17, 13.01], [4.06, 2.02, 13.13], [4.91, 6.94, 13.22], [1.64, 2.31, 13.22], [-0.78, 2.61, 13.31], [2.49, 6.72, 13.43], [1.82, 9.12, 13.45], [5.65, 4.64, 13.52], [8.37, 1.02, 15.0], [2.38, 3.73, 15.07], [-0.9, 5.52, 15.08], [1.04, 0.95, 15.16], [-1.82, 7.83, 15.23], [4.72, 3.21, 15.23], [0.55, 8.24, 15.3], [5.5, 7.94, 15.37], [5.99, 1.17, 15.38], [1.45, 5.92, 15.46], [5.76, 4.56, 16.93], [1.45, 2.45, 17.0], [8.77, 2.27, 17.02], [2.72, 7.07, 17.14], [4.91, 0.0, 17.23], [-1.64, 4.63, 17.23], [3.82, 2.18, 17.32], [-2.23, 6.98, 17.44], [5.09, 6.81, 17.46], [0.78, 4.7, 17.53], [5.09, 3.34, 19.01], [0.55, 8.09, 19.08], [1.04, 1.32, 19.09], [5.99, 1.01, 19.17], [8.37, 1.42, 19.23], [1.82, 6.05, 19.23], [5.5, 8.3, 19.3], [7.44, 3.73, 19.38], [4.17, 5.53, 19.39], [-1.82, 8.23, 19.46], [0.93, 4.61, 20.99], [4.73, 0.13, 20.94], [4.07, 2.56, 21.03], [7.29, 6.64, 21.17], [1.66, 2.28, 21.25], [4.88, 6.97, 21.22], [2.46, 7.24, 21.4], [9.07, 2.08, 21.49], [-1.42, 4.52, 21.39], [-0.9, 9.24, 21.47], [1.83, 5.6, 23.05], [5.58, 8.31, 23.19], [5.81, 1.0, 22.92], [4.31, 5.62, 23.19], [4.85, 3.31, 23.16], [-1.87, 7.88, 23.22], [7.24, 3.65, 23.33], [2.34, 3.32, 23.43], [-0.52, 5.88, 23.37], [8.08, 1.28, 23.54], [2.49, 0.25, 24.43], [4.68, 7.04, 25.05], [2.19, 6.88, 25.18], [-0.41, 2.4, 25.25], [-1.5, 4.7, 25.1], [1.5, 9.16, 24.71], [7.13, 6.71, 25.31], [4.54, 2.27, 25.28], [2.07, 2.21, 25.44], [7.08, 0.03, 25.43], [-0.68, 5.53, 38.95], [6.72, 5.86, 38.74], [-2.01, 8.05, 38.33], [0.39, 7.36, 37.18], [5.54, 4.9, 36.78], [-1.85, 5.53, 36.46], [-2.2, 7.92, 35.24], [0.24, 8.6, 34.91], [5.42, 6.15, 34.55], [7.79, 5.51, 33.4], [-0.89, 7.68, 33.03], [6.45, 8.35, 32.72], [5.25, 6.1, 31.46], [-2.06, 6.76, 31.18], [-1.0, 8.98, 30.83], [6.32, 8.33, 29.89], [6.57, 5.88, 29.33], [-0.71, 6.37, 28.86], [-1.17, 8.87, 27.89], [5.48, 4.92, 27.43], [7.01, 6.98, 27.1], [4.23, 5.53, 38.95], [1.81, 5.86, 38.74], [2.9, 8.05, 38.33], [5.3, 7.36, 37.18], [0.63, 4.9, 36.78], [3.06, 5.53, 36.46], [2.7, 7.92, 35.24], [5.15, 8.6, 34.91], [0.52, 6.15, 34.55], [2.88, 5.51, 33.4], [4.02, 7.68, 33.03], [1.55, 8.35, 32.72], [0.4, 6.11, 31.46], [2.83, 6.78, 31.13], [3.84, 8.96, 30.86], [1.36, 8.29, 29.77], [1.71, 5.85, 29.25], [4.24, 6.84, 28.66], [3.63, 9.21, 27.23], [0.6, 4.69, 27.41], [1.7, 6.89, 26.94], [3.42, 0.9, 38.95], [0.99, 1.23, 38.74], [2.08, 3.43, 38.33], [4.48, 2.73, 37.18], [9.63, 0.28, 36.78], [2.24, 0.9, 36.46], [1.89, 3.29, 35.24], [4.33, 3.97, 34.91], [-0.3, 1.52, 34.55], [2.06, 0.88, 33.4], [3.2, 3.05, 33.03], [0.73, 3.72, 32.72], [-0.42, 1.49, 31.51], [1.98, 2.15, 31.14], [3.05, 4.35, 30.8], [0.55, 3.67, 29.67], [0.82, 1.27, 29.19], [3.25, 1.89, 28.94], [3.11, 4.4, 27.84], [6.14, 9.19, 27.58], [-0.45, 2.43, 27.07], [8.32, 0.9, 38.95], [5.9, 1.23, 38.74], [6.99, 3.43, 38.33], [-0.43, 2.73, 37.18], [4.72, 0.28, 36.78], [7.15, 0.9, 36.46], [6.79, 3.29, 35.24], [-0.57, 3.97, 34.91], [4.61, 1.52, 34.55], [6.97, 0.88, 33.4], [8.11, 3.05, 33.03], [5.64, 3.72, 32.72], [4.45, 1.48, 31.45], [6.86, 2.14, 31.15], [8.03, 4.34, 30.86], [5.41, 3.71, 29.75], [5.71, 1.25, 29.17], [8.14, 1.49, 29.1], [7.69, 4.05, 28.15], [4.43, 0.07, 27.56], [5.08, 2.62, 26.96]], "relaxed_positions_A": [[1.87, 5.61, 7.13], [5.87, 8.56, 7.23], [5.57, 0.93, 7.18], [4.21, 5.54, 7.32], [4.71, 3.2, 7.37], [-1.84, 7.83, 7.34], [6.94, 3.51, 7.63], [2.18, 3.46, 7.54], [-0.43, 5.98, 7.42], [7.86, 1.27, 7.54], [-0.83, 9.18, 8.85], [4.75, 7.07, 8.93], [2.24, 6.88, 9.01], [-0.58, 2.4, 9.16], [-1.57, 4.6, 9.15], [1.6, 9.25, 9.2], [7.16, 6.83, 9.25], [4.27, 2.35, 9.49], [1.77, 2.19, 9.47], [7.27, 0.12, 9.5], [-1.45, 7.96, 11.04], [7.11, 3.47, 11.08], [4.34, 5.98, 11.07], [-0.54, 5.66, 11.19], [1.82, 6.04, 11.24], [8.34, 1.43, 11.24], [2.22, 3.69, 11.32], [0.87, 8.36, 11.38], [0.89, 0.88, 11.39], [4.74, 3.62, 11.45], [4.17, 9.25, 12.92], [7.99, 4.76, 13.0], [-2.49, 7.17, 13.01], [4.06, 2.02, 13.13], [4.91, 6.94, 13.22], [1.64, 2.31, 13.22], [-0.78, 2.61, 13.31], [2.49, 6.72, 13.43], [1.82, 9.12, 13.45], [5.65, 4.64, 13.52], [8.37, 1.02, 15.0], [2.38, 3.73, 15.07], [-0.9, 5.52, 15.08], [1.04, 0.95, 15.16], [-1.82, 7.83, 15.23], [4.72, 3.21, 15.23], [0.55, 8.24, 15.3], [5.5, 7.94, 15.37], [5.99, 1.17, 15.38], [1.45, 5.92, 15.46], [5.76, 4.56, 16.93], [1.45, 2.45, 17.0], [8.77, 2.27, 17.02], [2.72, 7.07, 17.14], [4.91, 0.0, 17.23], [-1.64, 4.63, 17.23], [3.82, 2.18, 17.32], [-2.23, 6.98, 17.44], [5.09, 6.81, 17.46], [0.78, 4.7, 17.53], [5.09, 3.34, 19.01], [0.55, 8.09, 19.08], [1.04, 1.32, 19.09], [5.99, 1.01, 19.17], [8.37, 1.42, 19.23], [1.82, 6.05, 19.23], [5.5, 8.3, 19.3], [7.44, 3.73, 19.38], [4.17, 5.53, 19.39], [-1.82, 8.23, 19.46], [0.94, 4.6, 20.98], [4.72, 0.14, 20.96], [4.06, 2.56, 21.04], [7.29, 6.64, 21.17], [1.66, 2.26, 21.3], [4.88, 6.98, 21.25], [2.46, 7.24, 21.38], [9.06, 2.08, 21.49], [-1.41, 4.51, 21.43], [-0.9, 9.22, 21.44], [1.85, 5.61, 23.06], [5.6, 8.32, 23.18], [5.8, 1.0, 22.93], [4.32, 5.62, 23.19], [4.84, 3.29, 23.2], [-1.87, 7.88, 23.24], [7.24, 3.65, 23.34], [2.33, 3.34, 23.44], [-0.51, 5.88, 23.36], [8.07, 1.29, 23.58], [2.51, 0.33, 24.33], [4.7, 7.05, 25.08], [2.2, 6.88, 25.19], [-0.44, 2.39, 25.31], [-1.48, 4.72, 25.13], [1.49, 9.15, 24.75], [7.17, 6.77, 25.36], [4.55, 2.27, 25.34], [2.06, 2.21, 25.5], [7.1, 0.03, 25.44], [-0.75, 5.49, 39.04], [6.64, 5.81, 38.83], [-2.09, 8.01, 38.42], [0.31, 7.31, 37.27], [5.46, 4.86, 36.87], [-1.93, 5.48, 36.55], [-2.28, 7.87, 35.33], [0.17, 8.55, 35.0], [5.34, 6.1, 34.64], [7.71, 5.46, 33.49], [-0.97, 7.63, 33.12], [6.38, 8.3, 32.81], [5.22, 6.05, 31.57], [-2.1, 6.73, 31.25], [-1.05, 8.95, 30.92], [6.26, 8.32, 29.99], [6.51, 5.87, 29.43], [-0.75, 6.35, 28.99], [-1.17, 8.85, 27.98], [5.47, 4.94, 27.48], [7.04, 6.95, 27.17], [4.15, 5.49, 39.04], [1.73, 5.81, 38.83], [2.82, 8.01, 38.42], [5.22, 7.31, 37.27], [0.55, 4.86, 36.87], [2.98, 5.48, 36.55], [2.63, 7.87, 35.33], [5.07, 8.55, 35.0], [0.44, 6.1, 34.64], [2.8, 5.46, 33.49], [3.94, 7.63, 33.12], [1.47, 8.3, 32.81], [0.37, 6.06, 31.57], [2.8, 6.75, 31.21], [3.78, 8.94, 30.92], [1.32, 8.27, 29.82], [1.68, 5.85, 29.34], [4.21, 6.85, 28.68], [3.64, 9.23, 27.26], [0.55, 4.7, 27.49], [1.75, 6.85, 26.97], [3.34, 0.86, 39.04], [0.91, 1.19, 38.83], [2.0, 3.38, 38.42], [4.4, 2.68, 37.27], [9.55, 0.23, 36.87], [2.16, 0.86, 36.55], [1.81, 3.24, 35.33], [4.26, 3.92, 35.0], [-0.38, 1.48, 34.64], [1.99, 0.83, 33.49], [3.12, 3.01, 33.12], [0.65, 3.68, 32.81], [-0.45, 1.44, 31.62], [1.94, 2.12, 31.23], [3.02, 4.32, 30.87], [0.52, 3.67, 29.73], [0.79, 1.26, 29.28], [3.21, 1.88, 29.0], [3.07, 4.4, 27.92], [6.11, 9.18, 27.68], [-0.48, 2.4, 27.13], [8.24, 0.86, 39.04], [5.82, 1.19, 38.83], [6.91, 3.38, 38.42], [-0.51, 2.68, 37.27], [4.64, 0.23, 36.87], [7.07, 0.86, 36.55], [6.72, 3.24, 35.33], [-0.65, 3.92, 35.0], [4.53, 1.48, 34.64], [6.89, 0.83, 33.49], [8.03, 3.01, 33.12], [5.56, 3.68, 32.81], [4.41, 1.44, 31.54], [6.8, 2.11, 31.24], [7.97, 4.3, 30.93], [5.37, 3.7, 29.77], [5.68, 1.23, 29.25], [8.1, 1.55, 29.18], [7.69, 4.08, 28.19], [4.43, 0.05, 27.61], [5.06, 2.61, 27.03]], "largest_force_eV_per_A": 0.05}, "notes_on_the_results": {"warnings": ["The joined cell has rearranged, moving an atom of Al in CuAl₂ by 1.3 Å, and another search could end elsewhere."]}, "run_times": ["structure search with the learned potential PET-MAD and D3 (184 atoms): 475 s on 16 vCPUs (AMD EPYC).", "r²SCAN+rVV10 potentials and edges of a bulk crystal in our DFT code (40 atoms): 14 s on 16 vCPUs (AMD EPYC).", "HSE06 band edges of a bulk crystal in our DFT code (40 atoms): 18 s on 60 vCPUs (AMD EPYC).", "r²SCAN+rVV10 relaxation of a slab in our DFT code, 5 runs (84 to 184 atoms): 81 to 1,337 s each on 16 vCPUs (AMD EPYC).", "r²SCAN+rVV10 single point of a slab in our DFT code, 5 runs (84 to 184 atoms): 122 to 1,066 s each on 16 vCPUs (AMD EPYC, Intel Xeon)."]}